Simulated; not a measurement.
{"series": "Core-level shifts of the host's atoms around native defects in anatase TiO₂", "what_changes": "the defect, its site and its charge", "about": "These values are gathered from the members' own records, and the series may have further members that aren't given here. A pair of members is compared in the methods that have both. The methods disagree on it if two put it in opposite orders, each by more than any stated margin, and it's otherwise too close to tell if one is within that margin. Signs are counted likewise. A percentage is null where the mean size is within the margin. Agreement between methods doesn't show that they're right.", "quantities": [{"quantity": "the O 1s shift of any O that is bonded to H, or else of the defect's own O, or else of the one whose bonds it changes most, or if our count of bonds finds none, of the one within 5.5 Å that has the largest initial-state shift, against its own site in the perfect crystal (or, if it's on none, the mean of the sites), in eV", "methods_and_checks": ["Each is a ΔSCF shift in VASP, with a whole core hole, on r²SCAN's structure in a cell of 162 sites, and is positive for a higher binding energy. A small v is a vacancy. This method missed its lab check: r²SCAN's shifts of hosts' atoms were a mean 56% off those measured for the same bonds at surfaces, at interfaces and in films, mostly too large at charged defects and too small at neutral ones, and its shifts of guests were 89% off. That of Si–H in silicon had the wrong sign, and no metal's line was checked."], "members": [{"member": "v_O(+2)", "note": "The O is part of the defect itself, on no site of O's own or sharing one, and has 2 Ti at 1.80 Å.", "r²SCAN": 0.34, "HSE06": 0.31, "PBEsol": 0.3}, {"member": "v_O–v_Ti(-2)", "note": "The O is on or near a site of its own, 2.0 Å from the nearest part of the defect, and has 2 Ti at 1.82 Å. Another O's initial-state shift in r²SCAN is the other way, +0.48 eV against this one's -0.45. In r²SCAN an atom of v_O–v_Ti(-2) moved 0.65 Å from the start, which was HSE06's shape, so the two functionals may differ on its structure.", "r²SCAN": -0.58, "HSE06": -0.65, "PBEsol": -0.52}, {"member": "v_Ti(-4)", "note": "The O is on or near a site of its own, 2.0 Å from the nearest part of the defect, and has 2 Ti at 1.81 to 1.83 Å.", "r²SCAN": -0.72, "HSE06": -0.81, "PBEsol": -0.66}], "agreement": {"margin": 0.1, "all methods": {"on_each_member's_sign": {"agree": 3, "disagree": 0}, "on_each_pair's_order": {"agree": 3, "disagree": 0}}, "HSE06 against r²SCAN": {"on_each_member's_sign": {"agree": 3, "disagree": 0}, "on_each_pair's_order": {"agree": 3, "disagree": 0}, "mean_difference": -0.0633, "mean_absolute_difference_as_percent_of_the_mean_size": 11.6, "mean_absolute_difference_in_changes_between_members_as_percent_of_their_mean_size": 5.7}, "PBEsol against r²SCAN": {"on_each_member's_sign": {"agree": 3, "disagree": 0}, "on_each_pair's_order": {"agree": 3, "disagree": 0}, "mean_difference": 0.0267, "mean_absolute_difference_as_percent_of_the_mean_size": 9.8, "mean_absolute_difference_in_changes_between_members_as_percent_of_their_mean_size": 9.4}}}, {"quantity": "the Ti 2p shift of the defect's own Ti, or else of the one whose bonds it changes most, or if our count of bonds finds none, of the one within 5.5 Å that has the largest initial-state shift, against its own site in the perfect crystal (or, if it's on none, the mean of the sites), in eV", "methods_and_checks": ["Each is a ΔSCF shift in VASP, with a whole core hole, on r²SCAN's structure in a cell of 162 sites, and is positive for a higher binding energy. A small v is a vacancy. This method missed its lab check: r²SCAN's shifts of hosts' atoms were a mean 56% off those measured for the same bonds at surfaces, at interfaces and in films, mostly too large at charged defects and too small at neutral ones, and its shifts of guests were 89% off. That of Si–H in silicon had the wrong sign, and no metal's line was checked."], "members": [{"member": "v_O(+2)", "note": "The Ti is on or near a site of its own, 1.8 Å from the nearest part of the defect, and has 5 O at 1.80 to 1.93 Å. Another Ti's initial-state shift in r²SCAN is the other way, +0.27 eV against this one's -0.42.", "r²SCAN": -0.21, "HSE06": -0.27, "PBEsol": -0.19}, {"member": "v_O–v_Ti(-2)", "note": "The Ti is on or near a site of its own, 2.2 Å from the nearest part of the defect, and has 5 O at 1.78 to 1.95 Å. In r²SCAN an atom of v_O–v_Ti(-2) moved 0.65 Å from the start, which was HSE06's shape, so the two functionals may differ on its structure.", "r²SCAN": -0.52, "HSE06": -0.61, "PBEsol": -0.47}, {"member": "v_Ti(-4)", "note": "The Ti is on or near a site of its own, 2.9 Å from the nearest part of the defect, and has 6 O at 1.80 to 2.17 Å. It was chosen for its initial-state shift.", "r²SCAN": -0.77, "HSE06": -0.88, "PBEsol": -0.7}], "agreement": {"margin": 0.1, "all methods": {"on_each_member's_sign": {"agree": 3, "disagree": 0}, "on_each_pair's_order": {"agree": 3, "disagree": 0}}, "HSE06 against r²SCAN": {"on_each_member's_sign": {"agree": 3, "disagree": 0}, "on_each_pair's_order": {"agree": 3, "disagree": 0}, "mean_difference": -0.0867, "mean_absolute_difference_as_percent_of_the_mean_size": 17.3, "mean_absolute_difference_in_changes_between_members_as_percent_of_their_mean_size": 8.9}, "PBEsol against r²SCAN": {"on_each_member's_sign": {"agree": 3, "disagree": 0}, "on_each_pair's_order": {"agree": 3, "disagree": 0}, "mean_difference": 0.0467, "mean_absolute_difference_as_percent_of_the_mean_size": 9.3, "mean_absolute_difference_in_changes_between_members_as_percent_of_their_mean_size": 8.9}}}]}